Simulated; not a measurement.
{"material": "Pnma YF₃(101) on I222 Ag₂BaSnSe₄(001)", "family": "junctions of semiconductors and insulators", "design": {"substrate": "Ag2BaSnSe4", "film": "YF3", "fit": 1}, "method": "One abrupt interface between two stoichiometric slabs in vacuum, at 0 K, with the film strained to the substrate. Indices are on the axes of each space group's standard setting. Each crystal was relaxed beforehand in r²SCAN+rVV10 in VASP. The learned potential PET-MAD ranked its faces and endings, and with D3 chose the arrangement, and but for magnetic metals and some other magnets set the film's thinning and inner displacements and each slab's far face, which DFT holds as they are. r²SCAN+rVV10 in our DFT code (PAW, 480 eV, dipole correction) relaxed up to 6 Å on each side of the interface, and the same atoms of each slab alone, for up to three pairs of endings. The values are those of the pair with the highest work of separation less the cost of its two cuts, which is the potential's less what the bare slabs gain in DFT. Band edges are those of the unstrained bulk crystals in HSE06, plus any spin–orbit shift from r²SCAN in VASP, lined up by the atoms' potentials in each slab's middle, and followed to the interface along any field there.", "check_against_measurements": {"summary": "The valence offsets were compared with published measurements on 103 pairs, whatever face was measured, and the conduction offsets on 40, many of them derived from measured gaps. They were 0.91 and 0.93 eV off (root mean square). Half of the valence offsets were within 0.38 eV, but 19 missed by over 1 eV, and the worst by 3.9 eV. Sorted afterwards, those with a face that is said to be made neutral by a partly filled plane, or with a warning of a field, did no better than predicting no change, and those with a gap of over 6 eV were about 1.2 eV off. The work and the dipole are unchecked. About a fifth of the library was added after this comparison: most of its magnets, ordered alloys and semimetals, every crystal of over 24 atoms, and those with Pr, Nd or a noble gas.", "properties": {"valence offset": {"bar": "missed, with a mean error in a change of 0.92 eV, against a bar of 0.35 and 1.76 for predicting no change", "least_change_taken_as_resolved": "0.95 eV"}, "conduction offset": {"bar": "missed, with a mean error in a change of 0.70 eV, against a bar of 0.35 and 1.42 for predicting no change", "least_change_taken_as_resolved": "0.95 eV"}}}, "warnings": ["Nothing tests how far the two crystals would react in time, or whether this interface could be grown. Other faces, endings or oxygen contents can give very different values."], "caution": "Some of these results are doubtful; see the notes after them.", "substrate": {"formula": "Ag2BaSnSe4", "space_group": "I222", "lattice_lengths_A": [7.139, 7.479, 8.349], "face": "(001)", "cells_in_the_ending": 1, "outer_planes_before_relaxing": "AgSe₂, BaSn at 1.5 Å, AgSe₂ at 3.0 Å", "on_the_relaxed_bare_face": "each element's outermost atom lies at a depth of 0.0 Å for Se, 0.2 Å for Ag, 1.3 Å for Sn and 1.6 Å for Ba", "hse06_gap_eV": 0.87, "r2scan_rvv10_gap_without_spin_orbit_coupling_eV": 0.39, "spin_orbit_coupling_included": true, "bare_ionisation_energy_eV": 4.87, "bare_electron_affinity_eV": 4.0}, "film": {"formula": "YF3", "space_group": "Pnma", "lattice_lengths_A": [6.37, 6.835, 4.34], "face": "(101)", "cells_in_the_ending": 1, "outer_planes_before_relaxing": "F, F at 0.6 Å, F₂ at 1.0 Å, Y at 1.3 Å (the cut goes through a plane of F₂, and leaves it partly filled, with F)", "on_the_relaxed_bare_face": "each element's outermost atom lies at a depth of 0.0 Å for F and 1.3 Å for Y", "note": "The lattice lengths are the unstrained crystal's, and the bare levels the strained film's.", "hse06_gap_eV": 10.31, "r2scan_rvv10_gap_without_spin_orbit_coupling_eV": 8.72, "spin_orbit_coupling_included": true, "bare_ionisation_energy_eV": 10.99, "bare_electron_affinity_eV": 0.67}, "fit": "1 cell of YF₃(101) on 1 of Ag₂BaSnSe₄(001), with [010] along [100], in 53.4 Å² and 144 atoms; the film is strained by +4.5% and −3.0% in the plane and −0.1% along its normal", "values": {"valence_offset_eV": -6.62, "conduction_offset_eV": 2.83, "work_of_separation_J_per_m2": 0.41, "shortest_distance_across_A": 2.52, "interface_dipole_eV": -0.5, "alignment": "straddling (type I), with the lower conduction edge in Ag₂BaSnSe₄ and the higher valence edge in Ag₂BaSnSe₄"}, "standard_errors": {}, "definitions": {"valence_offset_eV": "The film's valence edge less the substrate's.", "conduction_offset_eV": "The film's conduction edge less the substrate's.", "work_of_separation_J_per_m2": "The energy to part the interface into two relaxed slabs, with the film still strained.", "shortest_distance_across_A": "The shortest distance between an atom of the substrate and one of the film.", "interface_dipole_eV": "How far joining raises the film's levels against the substrate's, from where a common vacuum level puts them."}, "search": ["the learned potential PET-MAD, with D3's dispersion, relaxed 32 placings, and has a work of separation of 0.46 J/m² for this one", "Ag₂BaSnSe₄ ends, before relaxing and in one cell of its face, in AgSe₂, BaSn at 1.5 Å, AgSe₂ at 3.0 Å", "YF₃ ends, before relaxing and in one cell of its face, in F, F at 0.6 Å, F₂ at 1.0 Å, Y at 1.3 Å (the cut goes through a plane of F₂, and leaves it partly filled, with F)"], "other_endings": [], "bonding": "shortest distance across 2.52 Å (F–Ba, the film's atom first); contacts within 1.17 times their covalent radii and 0.7 Å of both atoms' shortest: F–Ba 1.9 per nm² at 2.52 Å, Y–Se 3.7 per nm² at 3.10–3.42 Å", "structure": {"cell_A": [[7.139, 0.0, 0.0], [0.0, 7.479, 0.0], [0.0, 0.0, 60.48]], "symbols": "Ag Se Se Ba Sn Se Se Ag Ag Se Se Ba Sn Se Se Ag Ag Se Se Ba Sn Se Se Ag Ag Se Se Ba Sn Se Se Ag Ag Se Se Ba Sn Se Se Ag Ag Se Se Ba Sn Se Se Ag F F F F Y Y F F F F Y Y F F F F F F F F Y Y F F F F Y Y F F F F F F F F Y Y F F F F Y Y F F F F F F F F Y Y F F F F Y Y F F F F F F F F Y Y F F F F Y Y F F F F F F F F Y Y F F F F Y Y F F F F", "substrate_atoms": 48, "positions_from_the_learned_potential_A": [[7.13, 0.02, 6.92], [5.14, 1.5, 6.78], [1.98, 6.0, 6.77], [7.14, 3.74, 8.39], [3.56, 0.01, 8.1], [4.99, 6.0, 9.64], [2.14, 1.49, 9.65], [0.0, 0.0, 9.85], [3.57, 3.75, 10.89], [1.46, 5.24, 10.98], [5.68, 2.24, 10.98], [3.57, 0.0, 12.42], [0.0, 3.74, 12.42], [1.46, 2.26, 13.87], [5.67, 5.22, 13.87], [3.57, 3.74, 13.91], [0.0, 0.0, 15.1], [5.03, 1.48, 15.14], [2.1, 6.0, 15.14], [0.0, 3.74, 16.59], [3.57, 0.0, 16.59], [5.03, 6.0, 18.04], [2.1, 1.48, 18.04], [0.0, 0.0, 18.08], [3.57, 3.74, 19.27], [1.46, 5.22, 19.31], [5.67, 2.26, 19.31], [3.57, 0.0, 20.76], [0.0, 3.74, 20.76], [1.46, 2.26, 22.22], [5.67, 5.22, 22.22], [3.57, 3.74, 22.26], [0.0, 0.0, 23.45], [5.03, 1.48, 23.49], [2.1, 6.0, 23.49], [0.0, 3.74, 24.94], [3.57, 0.0, 24.94], [5.04, 5.97, 26.34], [2.11, 1.51, 26.35], [7.12, 0.03, 26.54], [3.58, 3.74, 27.43], [1.42, 5.22, 27.63], [5.73, 2.27, 27.72], [3.55, 7.42, 29.02], [0.02, 3.79, 29.23], [1.62, 2.22, 30.41], [5.61, 5.28, 30.54], [3.62, 3.76, 30.31], [5.42, 1.58, 53.71], [5.42, 5.23, 53.23], [0.43, 6.89, 52.94], [3.26, 6.89, 52.94], [5.42, 3.28, 52.35], [5.42, 7.25, 52.27], [0.57, 3.89, 52.19], [3.13, 3.89, 52.19], [6.83, 1.62, 51.59], [4.0, 1.62, 51.59], [1.85, 5.84, 51.67], [1.85, 2.35, 51.02], [6.71, 5.98, 50.77], [4.12, 5.98, 50.77], [1.85, 0.19, 50.42], [5.42, 3.66, 50.18], [1.85, 4.34, 49.85], [5.42, 0.42, 49.55], [0.55, 2.06, 49.19], [3.14, 2.06, 49.19], [5.42, 5.78, 48.9], [5.42, 2.28, 48.39], [0.54, 6.35, 48.37], [3.15, 6.35, 48.36], [6.73, 4.09, 48.0], [4.1, 4.09, 48.0], [1.85, 0.67, 47.94], [1.85, 4.69, 47.49], [6.73, 0.92, 47.15], [4.1, 0.93, 47.15], [1.84, 2.56, 46.76], [5.42, 6.1, 46.61], [1.85, 6.71, 46.16], [5.42, 2.78, 46.01], [0.53, 4.41, 45.62], [3.16, 4.41, 45.62], [5.42, 0.65, 45.27], [5.42, 4.66, 44.83], [0.53, 1.24, 44.77], [3.17, 1.24, 44.76], [6.73, 6.46, 44.42], [4.1, 6.46, 44.42], [1.85, 3.04, 44.35], [1.85, 7.06, 43.91], [6.73, 3.29, 43.57], [4.1, 3.3, 43.56], [1.84, 4.93, 43.18], [5.42, 0.99, 43.03], [1.85, 1.6, 42.57], [5.42, 5.15, 42.42], [0.53, 6.78, 42.04], [3.16, 6.78, 42.04], [5.42, 3.02, 41.69], [5.42, 7.03, 41.24], [0.53, 3.61, 41.18], [3.17, 3.61, 41.18], [6.73, 1.36, 40.83], [4.1, 1.36, 40.83], [1.85, 5.41, 40.77], [1.85, 1.95, 40.32], [6.73, 5.66, 39.98], [4.1, 5.67, 39.98], [1.84, 7.3, 39.59], [5.42, 3.37, 39.44], [1.85, 3.97, 38.99], [5.42, 0.04, 38.84], [0.53, 1.67, 38.45], [3.16, 1.67, 38.45], [5.42, 5.39, 38.11], [5.42, 1.93, 37.68], [0.51, 5.99, 37.58], [3.18, 5.99, 37.59], [6.73, 3.72, 37.24], [4.1, 3.72, 37.23], [1.85, 0.32, 37.22], [1.85, 4.31, 36.75], [6.75, 0.59, 36.34], [4.1, 0.57, 36.36], [1.84, 2.18, 35.96], [5.42, 5.77, 35.78], [1.86, 6.42, 35.46], [5.41, 2.41, 35.18], [0.54, 4.15, 34.89], [3.12, 4.15, 34.87], [5.42, 0.26, 34.56], [5.42, 4.26, 33.95], [0.53, 0.89, 33.77], [3.19, 0.92, 33.82], [6.71, 6.16, 33.51], [4.15, 6.15, 33.49], [1.8, 2.79, 33.53], [1.88, 6.61, 33.26], [6.78, 3.05, 32.82], [3.97, 3.1, 32.78], [1.77, 4.67, 32.44], [2.55, 7.04, 31.29]], "relaxed_positions_A": [[7.13, 0.02, 6.92], [5.14, 1.5, 6.78], [1.98, 6.0, 6.77], [7.14, 3.74, 8.39], [3.56, 0.01, 8.1], [4.99, 6.0, 9.64], [2.14, 1.49, 9.65], [0.0, 0.0, 9.85], [3.57, 3.75, 10.89], [1.46, 5.24, 10.98], [5.68, 2.24, 10.98], [3.57, 0.0, 12.42], [0.0, 3.74, 12.42], [1.46, 2.26, 13.87], [5.67, 5.22, 13.87], [3.57, 3.74, 13.91], [0.0, 0.0, 15.1], [5.03, 1.48, 15.14], [2.1, 6.0, 15.14], [0.0, 3.74, 16.59], [3.57, 0.0, 16.59], [5.03, 6.0, 18.04], [2.1, 1.48, 18.04], [0.0, 0.0, 18.08], [3.57, 3.74, 19.27], [1.46, 5.22, 19.31], [5.67, 2.26, 19.31], [3.57, 0.0, 20.76], [0.0, 3.74, 20.76], [1.46, 2.26, 22.22], [5.67, 5.22, 22.22], [3.57, 3.74, 22.26], [0.0, 0.0, 23.45], [5.03, 1.48, 23.49], [2.1, 6.0, 23.49], [0.0, 3.74, 24.94], [3.57, 0.0, 24.94], [5.04, 5.98, 26.34], [2.11, 1.5, 26.36], [7.12, 0.04, 26.51], [3.56, 3.74, 27.38], [1.42, 5.22, 27.72], [5.71, 2.29, 27.79], [3.57, 7.43, 29.01], [0.0, 3.79, 29.31], [1.59, 2.18, 30.46], [5.59, 5.28, 30.64], [3.6, 3.74, 30.24], [5.42, 1.58, 53.67], [5.42, 5.22, 53.2], [0.44, 6.89, 52.91], [3.26, 6.89, 52.91], [5.42, 3.27, 52.32], [5.42, 7.25, 52.23], [0.57, 3.89, 52.16], [3.13, 3.89, 52.16], [6.84, 1.62, 51.56], [4.0, 1.62, 51.56], [1.85, 5.83, 51.64], [1.85, 2.35, 50.99], [6.72, 5.98, 50.74], [4.12, 5.98, 50.74], [1.85, 0.19, 50.38], [5.42, 3.66, 50.15], [1.85, 4.34, 49.82], [5.42, 0.42, 49.51], [0.55, 2.05, 49.16], [3.15, 2.05, 49.16], [5.42, 5.78, 48.87], [5.42, 2.28, 48.36], [0.54, 6.35, 48.33], [3.16, 6.35, 48.33], [6.74, 4.09, 47.97], [4.1, 4.09, 47.97], [1.85, 0.67, 47.91], [1.85, 4.69, 47.46], [6.73, 0.92, 47.12], [4.1, 0.93, 47.12], [1.85, 2.56, 46.73], [5.42, 6.1, 46.58], [1.85, 6.71, 46.12], [5.42, 2.78, 45.97], [0.53, 4.41, 45.59], [3.16, 4.41, 45.59], [5.42, 0.65, 45.24], [5.42, 4.66, 44.8], [0.53, 1.24, 44.73], [3.17, 1.24, 44.73], [6.74, 6.46, 44.38], [4.1, 6.46, 44.39], [1.85, 3.04, 44.32], [1.85, 7.06, 43.87], [6.73, 3.29, 43.53], [4.1, 3.3, 43.53], [1.85, 4.93, 43.15], [5.42, 0.99, 42.99], [1.85, 1.6, 42.54], [5.42, 5.15, 42.39], [0.53, 6.78, 42.0], [3.16, 6.78, 42.0], [5.42, 3.02, 41.66], [5.42, 7.03, 41.21], [0.53, 3.61, 41.15], [3.17, 3.61, 41.15], [6.74, 1.36, 40.8], [4.1, 1.36, 40.8], [1.85, 5.41, 40.74], [1.85, 1.95, 40.29], [6.73, 5.66, 39.95], [4.1, 5.67, 39.95], [1.85, 7.3, 39.56], [5.42, 3.37, 39.41], [1.85, 3.97, 38.95], [5.42, 0.04, 38.8], [0.53, 1.67, 38.42], [3.16, 1.67, 38.42], [5.42, 5.39, 38.07], [5.42, 1.94, 37.62], [0.52, 6.0, 37.56], [3.18, 6.0, 37.58], [6.73, 3.73, 37.23], [4.1, 3.73, 37.22], [1.85, 0.33, 37.18], [1.85, 4.33, 36.7], [6.75, 0.59, 36.32], [4.11, 0.57, 36.34], [1.84, 2.19, 35.96], [5.42, 5.77, 35.78], [1.87, 6.42, 35.44], [5.4, 2.42, 35.19], [0.54, 4.15, 34.87], [3.12, 4.16, 34.85], [5.42, 0.27, 34.53], [5.42, 4.27, 33.9], [0.55, 0.9, 33.78], [3.2, 0.93, 33.84], [6.71, 6.17, 33.53], [4.15, 6.15, 33.52], [1.81, 2.79, 33.49], [1.88, 6.63, 33.23], [6.77, 3.01, 32.84], [3.97, 3.09, 32.78], [1.75, 4.69, 32.44], [2.66, 7.05, 31.32]], "largest_force_eV_per_A": 0.012}, "notes_on_the_results": {"warnings": ["YF₃'s bare levels, and so the dipole, are those of its partly filled plane, and may be far from a real surface's. So may the line-up, where the crystals hardly bond.", "The joined cell has rearranged, moving an atom of F in YF₃ by 1.9 Å, and another search could end elsewhere.", "The crystals have begun to react or mix, and the values include that. These atoms have lost at least half of their shortest bonds to their own crystal, and are bonded to the other: 1 F of YF₃ (from Y to Ba)."]}, "run_times": ["structure search with the learned potential PET-MAD and D3 (144 atoms): 348 s on 16 vCPUs (AMD EPYC).", "r²SCAN+rVV10 potentials and edges of a bulk crystal in our DFT code, 2 runs (8 to 16 atoms): 5 to 8 s each on 16 vCPUs (AMD EPYC).", "HSE06 band edges of a bulk crystal in our DFT code, 2 runs (8 to 16 atoms): 9 to 16 s each on 16 vCPUs (AMD EPYC, Intel Xeon).", "r²SCAN+rVV10 relaxation of a slab in our DFT code, 3 runs (48 to 144 atoms): 39 to 309 s each on 16 vCPUs (AMD EPYC, Intel Xeon).", "r²SCAN+rVV10 single point of a slab in our DFT code, 3 runs (48 to 144 atoms): 47 to 477 s each on 16 vCPUs (AMD EPYC, Intel Xeon)."]}